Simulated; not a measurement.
{"formula": "EuCl2·2H2O", "space_group": "C2/c", "property": "Bader charges", "method": {"name": "r²SCAN+rVV10, with Bader's analysis of the density", "program": "our DFT code", "known_error": "In our tests on over 100 crystals, our DFT code's and VASP's mean charges of an element differed by 0.01 e in the median, and by about 0.3 e at most, in perchlorates, where our DFT code's match a calculation with all the electrons."}, "notes": ["A Bader charge is not an oxidation state: in a salt it's usually smaller, and in an alloy it also counts how the atoms share the space.", "Our own script averages the atoms' charges, and gives any maximum of the density on a bond between two like atoms of a non-metal or metalloid to those atoms.", "The remaining notes are on the crystal's structure and ground state.", "r²SCAN can make the volume of a compound of divalent Eu 5% too small.", "r²SCAN puts europium's filled 4f states too high, so the real gap may be much wider than r²SCAN's.", "r²SCAN+rVV10 can choose the wrong magnetic order, or give one to a crystal that really has none."], "caution": "The crystal's structure or ground state is in some doubt; see the notes after the results.", "structure": {"cell": {"a": 11.59, "b": 6.316, "c": 6.597, "beta": 106.19}, "sites": [["Eu", "4e", 0, 0.2428, 0.25], ["O", "8f", 0.109, 0.0829, 0.9732], ["H", "8f", 0.1221, 0.1962, 0.8792], ["H", "8f", 0.1898, 0.0448, 0.0574], ["Cl", "8f", 0.1474, 0.4075, 0.6554]], "relaxed_in": "r²SCAN+rVV10", "starting_structure": "a guess, made by putting other elements into another crystal's structure, and relaxing or resizing it with learned potentials"}, "values": {"mean_charges_e": {"Eu": 1.64, "O": -1.26, "H": 0.61, "Cl": -0.78}, "mean_basin_volumes_Å3": {"Eu": 19.2, "O": 15.8, "H": 1.9, "Cl": 28.7}}, "ground_state": {"method": "r²SCAN+rVV10", "program": "our DFT code", "energy_above_hull_meV_per_atom": 0, "magnetic_order": "ferromagnetic", "kind_of_order_is_decided_in_this_method": false}, "notes_on_the_results": {"notes": ["The remaining notes are on the crystal's structure and ground state.", "The magnetic order is undecided, since the lowest states are too close to rank with confidence.", "The gap depends on the order: in r²SCAN+rVV10 and on the same k-points, another state, with opposed spins and no net moment, has a gap that is 0.11 eV wider."]}, "run_times": {"this_property": ["Our DFT code, r²SCAN+rVV10 single point with Bader charges (18 atoms, 6×6×6 k-mesh, spin-polarised): 18 s on 16 vCPUs (AMD EPYC)."]}}